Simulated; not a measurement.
{"formula": "Ti6InAl5", "space_group": "Immm", "property": "magnetocrystalline anisotropy and orbital moments", "method": {"name": "r²SCAN with spin–orbit coupling, in the projected form, by second variation, summed by tetrahedra, without the spins' canting", "program": "dft", "known_error": "On 20 ferromagnetic metals in our tests, given their measured structures and orders, it had the measured easy direction for 16 and the anisotropy constant within a factor of two for 10, but another order can reverse its sign. r²SCAN has no unique form for spins that can tilt. On 60 random magnets with small cells, in the DFT code but with smearing, older PAW data and coarser k-meshes, the spin–orbit part in its multicollinear form, which we trust less, differed from the projected form's by a median of 21%, and had the other sign for 6."}, "notes": ["The anisotropy is for 0 K, and includes the dipolar energy. We haven't tested the orbital moments against measurements."], "caution": "The crystal's structure or ground state is in some doubt; see the notes after the results.", "values": {"anisotropy_constant_MJ_per_m3": 0.0041, "anisotropy_energy_meV_per_magnetic_atom": 0.0008, "easy_axis": "a", "hard_axis": "b", "direction_is_clear_of_the_k_point_error": false, "orbital_moments_μB": {"spins along a": {"Ti1": -0.006, "Ti2": -0.006}, "spins along c": {"Ti1": -0.006, "Ti2": -0.006}}}, "structure": {"cell": {"a": 4.01, "b": 8.248, "c": 12.012}, "sites": [["Ti", "4g", 0, 0.2634, 0], ["Ti", "8l", 0, 0.241, 0.3316], ["In", "2b", 0, 0.5, 0.5], ["Al", "2c", 0.5, 0.5, 0], ["Al", "4i", 0, 0, 0.1686], ["Al", "4j", 0.5, 0, 0.3305]], "relaxed_in": "r²SCAN", "starting_structure": "a guess, made by putting other elements into another crystal's structure, and relaxing or resizing it with learned potentials"}, "ground_state": {"method": "r²SCAN", "program": "dft", "energy_above_hull_meV_per_atom": 5, "magnetic_order": "antiferromagnetic", "kind_of_order_is_decided_in_this_method": false}, "notes_on_the_results": {"notes": ["In the calculated order, spins are opposed in all of the Ti2–Ti2 pairs at 2.81 Å and in all of the Ti1–Ti2 pairs at 2.85 Å. An element's sites are numbered as they come in the structure. The real crystal's pattern can be another.", "Spin–orbit coupling is added to the collinear state by second variation. In r²SCAN the spin moments within atomic spheres are Ti1 ±0.33, Ti2 ±0.35 μB.", "The easiest direction comes out as a. Spins along c cost 0.0008 meV per magnetic atom more, and along b, the hardest, 0.0017. The barrier between the first two is K = 0.0041 MJ/m³, to within about 0.0159 from the k-points and how they are summed. K is too near its error, so which direction is easier isn't settled.", "In meV per magnetic atom, the energy along c less that along a is made of +0.0008 from spin–orbit coupling in second variation with smearing, +0.0000 from removing the smearing and +0.0000 from the dipolar fields between the atoms (without a sample's shape). Half the change in each element's spin–orbit energy is Ti +0.0002, In +0.0007, Al +0.0000. That splits what two elements cause together equally between them, and would add up to the first part if second order were exact.", "Orbital moments are means over a site's atoms, projected on orthogonalised (Löwdin) atomic orbitals, in second variation, and positive where parallel to the atom's spin.", "The dipolar part is summed over the spin density of the run without spin–orbit coupling. It leaves out each atom's field on itself, taking an atom to be all the points that lie nearest to it.", "In its projected form, r²SCAN sees the spin density only along the direction that is being tested, so a tilt of the spins away from that direction has no exchange field. Symmetry lets the spins cant when they lie along some of these directions. The projected form leaves out the energy of that canting, which can exceed the whole anisotropy, and reverse its sign.", "The finest k-mesh has 1,512 points. The directions' energies are summed on it by tetrahedra, which have no smearing but converge more slowly with the k-mesh. The density, the spin and orbital moments and the elements' shares have a Gaussian smearing of 0.1 eV. The PAW data and the cutoff, of 396 eV, are the defaults of the DFT code.", "The remaining notes are on the crystal's structure and ground state.", "The magnetic order is undecided, since the lowest states are too close to rank with confidence. Only some starts reach its moments, and DFT often gives such a metal moments that the real one lacks, so this one's may not be real."]}, "run_times": {"this_property": ["r²SCAN single point (12 atoms, 189 k-points, spin-polarised): 22 s on 4 vCPUs (Intel Xeon).", "NumPy and SciPy, dipolar sum over the spin density: 4 s on 4 vCPUs (Intel Xeon).", "r²SCAN single point with force-theorem magnetic anisotropy, continued from the converged state (12 atoms, 189 k-points, 1,512-point k-mesh for the non-self-consistent bands, spin-polarised): 3.0 min on 4 vCPUs (Intel Xeon).", "Together these used 14 vCPU-minutes."]}}